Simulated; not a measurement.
{"material": "amorphous Si₄₇La₃₆Sr₉Ti₈ oxide", "family": "silicate, aluminate and oxynitride glasses", "design": {"Al": 0, "Mg": 0, "Sr": 9, "La": 36, "Y": 0, "Sc": 0, "Ta": 0, "Ti": 8, "nitrogen": 0}, "nominal_atomic_percent": {"Si": 17.22, "La": 13.19, "Sr": 3.3, "Ti": 2.93, "O": 63.37}, "method": "One small cell of this glass, which a learned potential quenched from the melt. r²SCAN in the DFT code relaxed the atoms without spin, in a cell whose volume the potential had set, and HSE06 was run on the result. A gap lies between a cell's highest filled and lowest empty levels at Γ, so tail and defect states count. The formation energy is from the elements' crystals and O₂ and N₂ molecules, with no correction. The quench is many orders of magnitude faster than any real melt's, and the glass has no hydrogen or pores, so a deposited film may be denser or lighter. This composition may crystallise or unmix when it is really melted.", "check_against_measurements": "None of these values has been checked against measurements.", "atoms_in_the_cell": {"La": 10, "O": 50, "Si": 14, "Sr": 3, "Ti": 2}, "shows_crystalline_order": false, "formation_energy_ev_per_atom": -3.306, "r2scan_gap_ev": 3.543, "hse06_gap_ev": 4.87, "relaxation": {"converged": true, "steps": 11, "energy_change_ev": -0.181, "largest_force_left_ev_per_angstrom": 0.047}, "structure_from_the_learned_potential": {"cubic_cell_side_angstrom": 10.527, "positions_angstrom": {"La": [[3.634, 4.832, 8.497], [6.8, 8.352, 4.145], [3.598, 8.854, 6.451], [8.226, 5.683, 9.69], [7.635, 3.459, 6.361], [4.807, 7.687, 0.506], [1.597, 4.75, 1.423], [4.063, 4.51, 4.427], [5.441, 1.281, 0.283], [8.496, 2.779, 2.467]], "O": [[0.923, 8.577, 9.869], [4.894, 0.086, 7.082], [1.587, 8.246, 4.694], [4.809, 3.844, 10.445], [4.765, 5.346, 2.121], [10.332, 5.217, 5.393], [8.011, 4.524, 4.298], [10.012, 4.802, 2.724], [5.192, 5.225, 6.691], [2.605, 6.464, 10.159], [2.052, 1.54, 4.816], [5.907, 2.834, 2.127], [5.809, 6.501, 8.943], [5.536, 2.547, 6.069], [8.131, 9.586, 5.63], [6.871, 7.687, 1.735], [7.689, 5.765, 7.269], [7.177, 4.717, 0.947], [2.118, 5.881, 3.334], [3.597, 8.654, 9.214], [0.474, 4.774, 7.838], [2.569, 3.026, 2.751], [8.31, 1.674, 4.658], [10.273, 4.664, 10.435], [0.197, 2.046, 9.224], [6.788, 9.537, 10.47], [8.997, 7.067, 4.132], [1.942, 7.401, 7.663], [9.398, 10.267, 9.187], [3.125, 0.975, 10.223], [8.141, 1.766, 0.225], [3.751, 2.423, 7.99], [0.294, 2.739, 6.266], [6.248, 1.673, 8.555], [5.991, 7.818, 6.592], [10.407, 0.215, 5.546], [9.155, 7.731, 8.731], [4.514, 9.643, 4.242], [3.949, 6.958, 4.763], [4.726, 9.906, 1.595], [8.945, 3.517, 8.631], [1.776, 0.69, 7.329], [7.959, 9.879, 2.557], [0.252, 1.594, 2.719], [8.475, 1.176, 7.186], [9.242, 8.599, 0.721], [1.889, 3.582, 9.524], [2.381, 4.455, 6.061], [2.445, 0.223, 2.709], [3.056, 8.225, 2.525]], "Si": [[6.171, 6.37, 7.321], [1.036, 1.285, 6.035], [2.63, 7.301, 3.868], [0.813, 4.305, 6.306], [5.094, 1.667, 7.364], [9.326, 5.469, 4.037], [8.768, 0.548, 5.7], [5.641, 4.241, 1.285], [1.797, 1.676, 3.18], [3.733, 9.74, 2.836], [2.218, 7.785, 9.22], [9.843, 8.818, 9.714], [7.679, 9.019, 1.207], [0.154, 3.754, 9.136]], "Sr": [[10.493, 9.532, 2.985], [7.042, 9.605, 7.999], [10.254, 7.594, 6.383]], "Ti": [[8.863, 1.598, 9.139], [2.235, 1.703, 8.961]]}}, "structure_relaxed_by_dft": {"cubic_cell_side_angstrom": 10.527, "positions_angstrom": {"La": [[3.698, 4.781, 8.496], [6.779, 8.36, 4.138], [3.585, 8.893, 6.468], [8.236, 5.7, 9.692], [7.712, 3.469, 6.354], [4.801, 7.697, 0.477], [1.627, 4.74, 1.381], [4.026, 4.551, 4.425], [5.366, 1.332, 0.291], [8.504, 2.764, 2.472]], "O": [[0.91, 8.602, 9.886], [4.975, 0.062, 7.17], [1.574, 8.269, 4.665], [4.768, 3.865, 10.484], [4.741, 5.327, 2.175], [10.386, 5.191, 5.332], [8.042, 4.527, 4.269], [10.027, 4.788, 2.678], [5.213, 5.232, 6.632], [2.593, 6.469, 10.129], [2.104, 1.526, 4.823], [5.939, 2.847, 2.088], [5.769, 6.49, 8.902], [5.629, 2.531, 6.188], [8.191, 9.563, 5.587], [6.83, 7.713, 1.793], [7.698, 5.808, 7.265], [7.108, 4.825, 0.908], [2.096, 5.898, 3.314], [3.569, 8.673, 9.201], [0.357, 4.756, 7.806], [2.606, 3.021, 2.752], [8.333, 1.663, 4.621], [10.281, 4.644, 10.42], [0.127, 2.049, 9.195], [6.777, 9.485, 10.458], [9.043, 7.05, 4.106], [1.896, 7.466, 7.652], [9.352, 10.315, 9.278], [2.924, 0.979, 10.295], [8.084, 1.768, 0.269], [3.88, 2.335, 8.159], [0.298, 2.724, 6.241], [6.414, 1.639, 8.632], [5.985, 7.821, 6.556], [10.431, 0.23, 5.514], [9.162, 7.808, 8.681], [4.531, 9.641, 4.232], [3.908, 6.968, 4.774], [4.734, 9.93, 1.585], [8.862, 3.511, 8.662], [1.804, 0.673, 7.32], [7.979, 9.892, 2.527], [0.276, 1.591, 2.757], [8.475, 1.152, 7.143], [9.2, 8.522, 0.703], [1.863, 3.575, 9.456], [2.385, 4.427, 6.147], [2.469, 0.226, 2.712], [3.091, 8.22, 2.514]], "Si": [[6.169, 6.376, 7.288], [1.061, 1.282, 6.025], [2.612, 7.319, 3.853], [0.804, 4.287, 6.308], [5.217, 1.63, 7.458], [9.361, 5.462, 3.991], [8.794, 0.539, 5.674], [5.628, 4.272, 1.303], [1.828, 1.677, 3.192], [3.746, 9.741, 2.831], [2.195, 7.8, 9.212], [9.832, 8.845, 9.725], [7.66, 9.001, 1.208], [0.099, 3.727, 9.111]], "Sr": [[10.479, 9.557, 3.006], [7.104, 9.541, 7.99], [10.233, 7.55, 6.378]], "Ti": [[8.722, 1.606, 9.165], [2.202, 1.705, 8.967]]}}, "run_times": ["a learned potential's quench at 7 K/ps in LAMMPS, 4 melts to a run, 4 runs (398 to 401 atoms): 3,347 to 3,734 s each on 4 vCPUs (AMD EPYC).", "a learned potential's quench of 6 small cells in LAMMPS (79 atoms): 203 s on 4 vCPUs (AMD EPYC).", "r²SCAN relaxation, 6 runs (77 to 82 atoms): 33 to 151 s each on 16 vCPUs (AMD EPYC, Intel Xeon).", "r²SCAN single point, 6 runs (77 to 82 atoms): 8 to 11 s each on 16 vCPUs (AMD EPYC, Intel Xeon).", "HSE06 single point, 6 runs (77 to 82 atoms): 24 to 38 s each on 16 vCPUs (AMD EPYC, Intel Xeon)."]}